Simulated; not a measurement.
{"formula": "Fr2SiTe4", "space_group": "C2/m", "property": "Bader charges", "method": {"name": "r²SCAN+rVV10, with Bader's analysis of the density", "program": "our DFT code", "known_error": "In our tests on over 100 crystals, our DFT code's and VASP's mean charges of an element differed by 0.01 e in the median, and by about 0.3 e at most, in perchlorates, where our DFT code's match a calculation with all the electrons."}, "notes": ["Sites are numbered by element in the order of the structure's list, and are given only where an element's atoms differ by 0.05 e or more.", "A Bader charge is not an oxidation state: in a salt it's usually smaller, and in an alloy it also counts how the atoms share the space.", "Our own script averages the atoms' charges, and gives any maximum of the density on a bond between two like atoms of a non-metal or metalloid to those atoms.", "The values leave out spin–orbit coupling.", "The remaining notes are on the crystal's structure and ground state.", "Nearly all the compounds of Fr from which the hull is built are copies of like elements' compounds, so a missing competing phase is likelier than usual.", "The gap in r²SCAN+rVV10 is typically 20 to 30% too narrow, by our tests.", "With spin–orbit coupling a gap in r²SCAN+rVV10 is usually too narrow, so it needn't be nearer the real one than the gap without."], "structure": {"cell": {"a": 16.526, "b": 8.182, "c": 10.827, "beta": 121.91}, "sites": [["Fr", "4i", 0.0929, 0, 0.3582], ["Fr", "4i", 0.3445, 0, 0.2219], ["Si", "4i", 0.3424, 0, 0.8003], ["Te", "4i", 0.1834, 0, 0.7718], ["Te", "4i", 0.3726, 0, 0.6023], ["Te", "8j", 0.094, 0.2496, 0.0363]], "relaxed_in": "r²SCAN+rVV10", "starting_structure": "a guess, made by putting other elements into another crystal's structure, with its cell estimated from like compounds, by learned potentials and a fit to DFT's volumes"}, "values": {"mean_charges_e": {"Fr": 0.79, "Si": 1.0, "Te": -0.64}, "charges_of_unlike_sites_e": {"Te1": -0.86, "Te2": -0.89, "Te3": -0.41}, "mean_basin_volumes_Å3": {"Fr": 46.1, "Si": 15.7, "Te": 49.5}}, "ground_state": {"method": "r²SCAN+rVV10", "program": "our DFT code", "energy_above_hull_meV_per_atom": 0, "magnetic_order": "none"}, "run_times": {"this_property": ["Our DFT code, r²SCAN+rVV10 single point with Bader charges (14 atoms, 72 k-points): 33 s on 16 vCPUs (Intel Xeon)."]}}